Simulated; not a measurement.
{"property": "how strain changes a point defect's energies", "host": "hexagonal La2O3", "formula": "La2O3", "defect": "Si on a site of La paired with Zr on a site of La", "symbol": "Si_La–Zr_La", "method": "Plane-wave PAW DFT, in a supercell of 120 sites with one k-point away from Γ, Gaussian smearing of 0.01 eV and no symmetry, at 0 K and without vibrations, dispersion or spin–orbit coupling. Each charge starts from its own lowest site, structure and spin, which a search of many sites, rebonded shapes and random moves had found in r²SCAN and HSE06, without strain and with an older build. HSE06 relaxed the atoms to 0.005 eV/Å without strain, and to 0.01 at each strain of the series. DD-r²SCAN and r²SCAN each moved the atoms again, without strain. Each method has its own lattice and elastic constants, and its cutoff's middle is 510 eV in HSE06, 570 eV in DD-r²SCAN and 570 eV in r²SCAN. DD-r²SCAN is a dielectric-dependent global hybrid on r²SCAN, whose 22.5% of exact exchange is the inverse of r²SCAN's optical permittivity. Each relaxed cell was searched for lower electronic states. A strained one starts from the unstrained structure and magnetic order, so another form may come lower under strain. Dipoles come from the stress less the perfect supercell's, averaged over the defect's own symmetry. Charged formation energies have Kumagai and Oba's correction, with r²SCAN's static permittivity and its slope in the strain. Their dipoles take the band edge's own slope, in place of the program's estimated offset.", "known_error": "Against measurements, and as a share of their mean size, HSE06 missed the volumes of 12 dopants in Si, Ge, GaAs and diamond by 20% on average, the pressure shifts of 16 levels in Si, Ge, GaAs and InP by 19%, and the traceless dipoles of 6 defects in Si and diamond by 26%, with every clear sign right. Most of those levels' shifts are largely the band's own. No other host was checked, and so no oxide or nitride.", "definitions": "Strain and stress are positive in tension. The conventional cell's a lies along x and its b in the plane of x and y, and tensors are listed as xx, yy, zz, yz, xz and xy. The elastic dipole is minus the formation energy's slope in the strain, with the atoms' chemical potentials fixed. The relaxation volume is that energy's slope in the pressure, where 1 Å³ is 6.24 meV/GPa. It's the crystal's change of volume at a fixed number of sites. An atom's listed neighbours are only its nearest, and may leave out bonds that are over about a tenth longer. A charged defect's values depend on where its electrons go, and have the Fermi level tied to the valence band's top unless they name the conduction band. Where a strain splits either edge, dipoles and slopes take its mean, while the series takes the highest valence state and the lowest conduction one. In this host two valleys of the valence band's top are nearly level, so its slope is a blend of theirs. Under biaxial strain the crystal is a film on the named plane with a free face, and under uniaxial stress a bar along the named direction with free sides, both by linear elasticity. Slopes are for the printed orientation under each equivalent plane or direction. The series takes at each sign the one that lowers the energy most, as if the defect could turn. The values hold only for the printed form and its copies under the host's symmetry. Any form on an unlike site or along an unlike bond wasn't strained, though it can lie close in energy and have slopes of the other sign.", "notes": ["By the search it can also take the charge -2, 0 and +3, at which it wasn't strained."], "host_crystal": {"space_group": "P-3m1", "a_b_c_Å": {"HSE06": [3.919, 3.919, 6.139], "DD-r²SCAN": [3.923, 3.923, 6.111], "r²SCAN": [3.935, 3.935, 6.127]}, "volume_per_atom_Å3": {"HSE06": 16.33, "DD-r²SCAN": 16.29, "r²SCAN": 16.43}, "bulk_modulus_GPa": {"HSE06": 117, "DD-r²SCAN": 121, "r²SCAN": 116}, "elastic_constants_in_HSE06_GPa": {"C11": 215, "C12": 127, "C13": 83, "C14": 35, "C24": -35, "C33": 138, "C44": 63, "C56": 35, "C66": 44}, "band_gap_eV": {"HSE06": 5.28, "DD-r²SCAN": 6.05, "r²SCAN": 4.23}, "gap_under_pressure_meV_per_GPa": {"HSE06": 5.2, "DD-r²SCAN": 3.0, "r²SCAN": 1.8}, "dipole_to_add_per_unit_charge_for_the_conduction_band_in_HSE06_eV": [3.6, 3.6, -1.3, 0.0, 0.0, 0.0]}, "states": [{"charge": 2, "net_spin_μB": 0, "structure_in_HSE06": {"point_group_within_0.1_Å": "m", "in_words": "One Zr has 6 O at 2.08 to 2.20 Å, and lies 0.33 Å from a site of La, which in the perfect crystal has 7 neighbours at a mean 2.53 Å. One Si has 4 O at 1.63 to 1.67 Å, and lies 0.77 Å from a site of La, which in the perfect crystal has 7 neighbours at a mean 2.53 Å. The host's other largest moves are O by 0.96 Å, O by 0.66 Å, O by 0.66 Å and O by 0.49 Å.", "nearest_atoms_Å": ["Zr 0.00 -1.12 -1.34", "Si 0.00 1.12 1.32", "O 0.00 -0.34 2.04", "O 1.39 2.01 1.48", "O -1.39 2.01 1.48", "O 0.00 0.82 -0.32", "O 0.00 -2.88 -2.46", "O 1.60 -1.97 -0.26", "O -1.60 -1.97 -0.26", "O 1.57 -0.13 -2.48", "O -1.57 -0.13 -2.48", "O 2.42 -0.07 3.69"]}, "Bader_charges_and_volumes_in_HSE06": "Zr +2.69 e and 10.4 Å³; Si +3.27 e and 3.1 Å³; the perfect host's La +2.13 e and 18.6 Å³; the perfect host's O -1.42 e and 14.8 Å³", "elastic_dipole_eV": {"HSE06": [-16.1, -19.4, 4.3, 3.1, 0.0, 0.0], "DD-r²SCAN": [-19.7, -23.2, 2.8, 3.2, 0.0, 0.0], "r²SCAN": [-19.5, -22.8, 3.9, 3.1, 0.0, 0.0]}, "relaxation_volume_Å3": {"HSE06": -5.7, "DD-r²SCAN": -8.0, "r²SCAN": -7.3}, "relaxation_volume_with_the_Fermi_level_at_the_conduction_band_Å3": {"HSE06": -4.0, "DD-r²SCAN": -7.1, "r²SCAN": -6.7}, "slopes_of_the_formation_energy": {"meV_per_%_of_biaxial_strain": {"(0 0 1)": {"HSE06": 408, "DD-r²SCAN": 464, "r²SCAN": 472}}, "meV_per_%_of_strain_under_uniaxial_stress": {"[1 0 0]": {"HSE06": 70, "DD-r²SCAN": 87, "r²SCAN": 88}, "[1 1 0], [0 1 0]": {"HSE06": 68, "DD-r²SCAN": 90, "r²SCAN": 91}}}}], "agreement_of_the_methods": "Each of the defect's volumes and slopes has 3 methods. Of the 5 that aren't close to zero, they agree on every sign, and their range is a median 25% of the largest size. With r²SCAN in a supercell of 240 sites with its own shape and k-point, the relaxation volume of the charge +2 is -8.2 Å³ against -7.3, which differs by 6% of the host's volume per atom. Its dipole's components change by up to 1.2 eV and its principal values by 1.0, of at most 23.1.", "series_in_HSE06": {"hydrostatic_pressure": {"volume_change_%": [-1.5, 0.0, 1.5], "pressure_GPa": [1.81, 0.0, -1.7], "band_gap_eV": [5.284, 5.28, 5.272], "charge_+2": {"change_in_formation_energy_meV": [-71, 0, 36], "the_same_at_the_conduction_band_meV": [-62, 0, 21], "mean_distance_from_Zr_to_its_6_nearest_O_Å": [2.138, 2.142, 2.145], "mean_distance_from_Si_to_its_4_nearest_O_Å": [1.651, 1.652, 1.652]}}, "biaxial_strain_on_(0 0 1)": {"strain_%": [-2.0, -1.0, 0.0, 1.0, 2.0], "stress_GPa": [-5.24, -2.52, 0.0, 2.3, 4.39], "volume_change_per_unit_strain": 0.79, "band_gap_eV": [5.377, 5.353, 5.28, 5.163, 5.05], "rise_of_the_valence_top_beyond_its_mean_slope_meV": [62, 15, 0, 29, 56], "charge_+2": {"change_in_formation_energy_meV": [-828, -411, 0, 421, 750], "the_same_at_the_conduction_band_meV": [-633, -264, 0, 188, 290], "mean_distance_from_Zr_to_its_6_nearest_O_Å": [2.136, 2.139, 2.142, 2.143, 2.144], "mean_distance_from_Si_to_its_4_nearest_O_Å": [1.646, 1.649, 1.652, 1.654, 1.656]}}, "uniaxial_stress_along_[1 0 0]_unless_another_is_named": {"strain_%": [-1.0, 0.0, 1.0], "stress_GPa": [-0.83, 0.0, 0.81], "volume_change_per_unit_strain": 0.13, "band_gap_eV": [5.257, 5.28, 5.249], "rise_of_the_valence_top_beyond_its_mean_slope_meV": [35, 0, 14], "charge_+2": {"direction": ["[1 0 0]", null, "[1 1 0]"], "change_in_formation_energy_meV": [-5, 0, 84], "the_same_at_the_conduction_band_meV": [-51, 0, 23], "mean_distance_from_Zr_to_its_6_nearest_O_Å": [2.141, 2.142, 2.142], "mean_distance_from_Si_to_its_4_nearest_O_Å": [1.652, 1.652, 1.652]}}}, "run_times": ["HSE06 relaxation and search for lower states of the perfect supercell, in the DFT code (120 atoms): 48 s on one H200.", "HSE06 relaxation and search for lower states, in the DFT code (120 atoms): 33 s on one H100.", "HSE06 relaxations and searches for lower states under strain of the perfect supercell, in the DFT code, 4 runs (120 atoms): 49 to 87 s each on one H200.", "HSE06 relaxations and searches for lower states under strain, in the DFT code (120 atoms): 207 s on one H100.", "DD-r²SCAN relaxation and search for lower states of the perfect supercell, in the DFT code (120 atoms): 39 s on one H200.", "DD-r²SCAN relaxation and search for lower states, in the DFT code (120 atoms): 43 s on one H100.", "r²SCAN relaxation and search for lower states of the perfect supercell, in the DFT code (120 atoms): 177 s on 8 vCPUs (AMD EPYC).", "r²SCAN relaxation and search for lower states, in the DFT code (120 atoms): 404 s on 8 vCPUs (AMD EPYC 9755).", "r²SCAN relaxation and search for lower states of the perfect supercell, in the DFT code (240 atoms): 481 s on 16 vCPUs (AMD EPYC).", "r²SCAN relaxation and search for lower states, in the DFT code (240 atoms): 1,381 s on 16 vCPUs (AMD EPYC 9755)."]}